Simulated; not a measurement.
{"series": "Zn at the Σ9 (114)[1-10] symmetric tilt boundary of bcc metals", "what_changes": "the host", "about": "These values are gathered from the members' own records, and the series may have further members that aren't given here. A pair of members is compared in the methods that have both. The methods disagree on it if two put it in opposite orders, each by more than any stated margin, and it's otherwise too close to tell if one is within that margin. Signs are counted likewise. A percentage is null where the mean size is within the margin. Agreement between methods doesn't show that they're right.", "quantities": [{"quantity": "segregation energy, in eV: the guest's lowest form at the boundary less its lowest in the bulk, so negative where it's bound", "methods_and_checks": ["r²SCAN relaxations, from a learned potential's search, with the other methods as single points on those structures, scaled to their own lattices. They're at 0 K, with one guest in a small periodic cell. In our tests on 14 cases in metals, twice the area moved the lowest segregation energy by 0.04 eV on average (6% of the mean size, and at most 0.20 eV), and the change in the work of separation by 0.05 eV on average (5% of the mean size, and at most 0.39 eV). Harder searches on other potentials found a form over 0.05 eV lower, in the bulk or at the boundary, in none of 40 random cases, and on the faces in 1 of 40. This sort missed its lab check, of segregation energies in metals. Differences between guests' enthalpies in one metal were off by 0.43 eV, or 139% of their measured size. The median of three of our higher-energy boundaries stood for a polycrystal. Ours is the lowest site's energy at 0 K, while a measurement is made hot, and averages over many sites."], "members": [{"member": "Mo", "r²SCAN": -0.73, "PBEsol": -0.66, "RPBE": -0.56}, {"member": "W", "r²SCAN": -0.97, "PBEsol": -0.86, "RPBE": -0.76}], "agreement": {"margin": 0.05, "all methods": {"on_each_member's_sign": {"agree": 2, "disagree": 0}, "on_each_pair's_order": {"agree": 1, "disagree": 0}}, "PBEsol against r²SCAN": {"on_each_member's_sign": {"agree": 2, "disagree": 0}, "on_each_pair's_order": {"agree": 1, "disagree": 0}, "mean_difference": 0.09, "mean_absolute_difference_as_percent_of_the_mean_size": 10.6, "mean_absolute_difference_in_changes_between_members_as_percent_of_their_mean_size": 16.7}, "RPBE against r²SCAN": {"on_each_member's_sign": {"agree": 2, "disagree": 0}, "on_each_pair's_order": {"agree": 1, "disagree": 0}, "mean_difference": 0.19, "mean_absolute_difference_as_percent_of_the_mean_size": 22.4, "mean_absolute_difference_in_changes_between_members_as_percent_of_their_mean_size": 16.7}}}, {"quantity": "change in the ideal work of separation, in eV for each guest, when the boundary is parted into two free faces, with the guest in its lowest form on or just under either face", "methods_and_checks": ["r²SCAN relaxations, from a learned potential's search, with the other methods as single points on those structures, scaled to their own lattices. They're at 0 K, with one guest in a small periodic cell. In our tests on 14 cases in metals, twice the area moved the lowest segregation energy by 0.04 eV on average (6% of the mean size, and at most 0.20 eV), and the change in the work of separation by 0.05 eV on average (5% of the mean size, and at most 0.39 eV). Harder searches on other potentials found a form over 0.05 eV lower, in the bulk or at the boundary, in none of 40 random cases, and on the faces in 1 of 40. This sort passed its lab check, of the sign of a guest's effect on cohesion in metals. Most of those measurements are loose, and the size of the change is unchecked."], "members": [{"member": "Mo", "r²SCAN": -1.08, "PBEsol": -1.12, "RPBE": -1.21}, {"member": "W", "r²SCAN": -1.6, "PBEsol": -1.57, "RPBE": -1.67}], "agreement": {"margin": 0.05, "all methods": {"on_each_member's_sign": {"agree": 2, "disagree": 0}, "on_each_pair's_order": {"agree": 1, "disagree": 0}}, "PBEsol against r²SCAN": {"on_each_member's_sign": {"agree": 2, "disagree": 0}, "on_each_pair's_order": {"agree": 1, "disagree": 0}, "mean_difference": -0.005, "mean_absolute_difference_as_percent_of_the_mean_size": 2.6, "mean_absolute_difference_in_changes_between_members_as_percent_of_their_mean_size": 13.5}, "RPBE against r²SCAN": {"on_each_member's_sign": {"agree": 2, "disagree": 0}, "on_each_pair's_order": {"agree": 1, "disagree": 0}, "mean_difference": -0.1, "mean_absolute_difference_as_percent_of_the_mean_size": 7.5, "mean_absolute_difference_in_changes_between_members_as_percent_of_their_mean_size": 11.5}}}]}